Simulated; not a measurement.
{"reaction": "GaF3 + BBr3 → GaBrF2 + BBr2F", "what": "Exchange of ligands in the gas: F on Ga changes places with Br on the B of BBr3.", "about": "One reaction of two uncharged molecules in the gas. The first is a precursor for atomic layer or chemical vapour deposition, a fragment of one or the product of its earlier exchanges, and the other a co-reactant, etchant, by-product or radical that it may meet. Such reactions run where doses overlap, and are only analogues of those on a surface. The reaction was listed by rule, so the same pair may react faster in another way, and its molecules may never have been made. Each is taken as a monomer, though some, such as BH3 and many of Al's, dimerise. Formulas show which atoms are joined, and no multiple bonds.", "method": {"program": "PySCF 2.15.1, in Gaussian basis sets with density fitting. Elements beyond Kr have scalar-relativistic core potentials, and lighter ones no relativity.", "search": "The learned potential OrbMol-v2 searched each molecule's shapes, conformers and spins. It sought the path from random guesses with the bonds half made, and by drawing the free molecules together, and followed each saddle down on both sides. Isomers of one complex are taken to interconvert freely.", "structures": "The lowest few forms of each molecule and the lowest path's saddles were relaxed in ωB97X-D3(BJ), in def2-TZVP with def2-SVP on C and H. So were that path's intermediates, and the reactants' complex and the deepest one where the potential binds them by over 34 kJ/mol, in one whole spin. That functional also gave the harmonic vibrations (by finite differences), the dipoles, the Mayer bond orders and the Hirshfeld charges, whose free atoms are spherical, spin-restricted Hartree–Fock ones.", "energies": "Single points on those structures in def2-TZVPD, with no counterpoise correction. ωB97M-V is the main method, and each molecule has the spin that is lowest in it. Open shells are unrestricted, and so is a singlet saddle, pair's complex or molecule with a partly filled d shell, where ωB97X-D3(BJ) finds that lower. Those states were tested for stability only in that functional, from which the others start. The d⁰ molecules of Cr, Ru and Os were tested too, unless a doubt says otherwise, but are taken as open shells only where all four functionals prefer that by 8 kJ/mol or more, since exact exchange favours it. Other singlet molecules are restricted and untested. r²SCAN has no exact exchange, and usually puts barriers too low. Spin–orbit coupling is left out, but for the levels of free O, OH and halogen atoms, which are from separate first-order PBE0 runs in our DFT code.", "CCSD(T)": "On restricted Hartree–Fock orbitals with a frozen core, in def2-TZVPP, plus MP2's change on going to def2-QZVPP. It isn't extrapolated to a complete basis. Transition metals' outer s and p shells, and the d shells of Ga to Br and In to I, are correlated in these valence bases with no counterpoise correction, which overbinds their saddles and complexes (by up to 26 kJ/mol, or 39%, in a few tests in MP2).", "thermal_terms": "Ideal gases at 1 bar, of rigid rotors with unscaled harmonic vibrations, each in one conformer. The entropy of modes under about 100 cm⁻¹ is damped by Grimme's formula. All the methods share these terms.", "rates": "Transition-state theory from the free reactants over each saddle, with Eckart's tunnelling. That is in series with their meeting, as hard spheres 5 Å across, and with the products' parting, by detailed balance with such a meeting (or for a single product, with its falling apart at kT/h). They're forward rates, in the limit of high pressure, with any complex in a steady state. An error of 10 kJ/mol changes one eightfold at 300 °C. The shared entropies' error can be tenfold too, and isn't in the spread."}, "known_errors": ["Against measurements on small molecules, ωB97M-V missed three of our five marks. Its reaction enthalpies are off by 7 kJ/mol on average (8%) in 27 cases with no transition metal, which passed, and by 20 (24%) in 14 with one, which missed. Its 16 rates of abstraction are off threefold on average, which passed. Its 12 other rates are off twentyfold, and their changes between like cases by 106%, which missed. The worst are its only two of transition metals: Ti(NMe2)4 with NH3 is ten million times too slow, for no known reason, and Fe(CO)4 with H2, which changes spin, 20,000 times too fast. Its 20 activation energies are off by 7 kJ/mol (42%), which missed. In that order CCSD(T), which lacks that Ti case, is off by 6%, 16%, elevenfold, eightfold and 21%. Four more cases have no calculated rate. Nearly all the rates are of silanes and germanes, and none is of Mo, W, Ru, Rh or Ir, nor of an exchange between centres, a silylation, an addition to an oxo or a transfer of O.", "In 47 random cases with a rate, most of them small, a separate search from other random starts gave one over ten times higher in 1 (2%), by 300,000 times, and over ten times lower in 2.", "DFT refines only the potential's lowest saddle for a stage, unless that fails. "], "molecules": {"GaF3": {"spin": "singlet", "reacting_bonds": ["Ga–F 1.73 Å, order 1.06"], "charges_e": ["Ga +0.83"], "dipole_D": 0.02, "symmetry_number": 6}, "BBr3": {"spin": "singlet", "reacting_bonds": ["B–Br 1.89 Å, order 1.38"], "charges_e": ["B +0.09"], "dipole_D": 0.0, "symmetry_number": 6}, "GaBrF2": {"spin": "singlet", "reacting_bonds": ["Ga–Br 2.23 Å, order 1.21"], "charges_e": ["Ga +0.68"], "dipole_D": 1.33, "symmetry_number": 2}, "BBr2F": {"spin": "singlet", "reacting_bonds": ["B–F 1.31 Å, order 1.29"], "charges_e": ["B +0.20"], "dipole_D": 0.29, "symmetry_number": 2}}, "reaction_enthalpy_at_298_K_kJ_mol": {"ωB97M-V": -118.2, "PW6B95-D3(BJ)": -117.0, "PBE0-D3(BJ)": -114.3, "r²SCAN-D4": -116.2, "CCSD(T)": -110.6, "range": "7.6 kJ/mol, 7% of their mean size", "signs": "agree"}, "of_which_zero_point_kJ_mol": 2.3, "reaction_entropy_at_298_K_J_mol_K": 18.0, "ωB97M-V_reaction_free_energy_at_1_bar_kJ_mol": {"100 °C": -124.9, "200 °C": -126.6, "300 °C": -128.3, "400 °C": -129.9}, "paths": [{"whole_spin": "singlet", "tries": 64, "path": "The lowest found. A lower one may exist.", "stages": [{"no_barrier": "On the potential the free reactants can fall together into the products' complex with no barrier. ωB97X-D3(BJ) single points at 22 places on that approach, from +0 to -157 kJ/mol over those molecules in their lowest spins, show none over 4 kJ/mol, though one between two of them wouldn't show, and that functional and basis tend to bind more than ωB97M-V does."}], "lowest_complexes_found": [{"what": "the products' complex", "enthalpy_over_the_free_reactants_at_298_K_kJ_mol": {"ωB97M-V": -140.6, "PW6B95-D3(BJ)": -136.8, "PBE0-D3(BJ)": -132.9, "r²SCAN-D4": -139.6, "range": "7.7 kJ/mol, 6% of their mean size", "signs": "agree"}, "entropy_at_298_K_J_mol_K": -130.1, "parting": ["Ga–F 2.27 Å, order 0.14", "B–Br 3.58 Å, order 0.04"], "forming": ["Ga–Br 2.25 Å, order 1.11", "B–F 1.35 Å, order 1.08"], "charge_on_the_first_reactants_atoms_e": -0.08}]}], "rates": {"no_saddle": "The methods enter only by the reaction's free energy, so their agreement says nothing of the rate's error.", "°C": [100, 200, 300, 400], "log10_rate_constant_cm3_per_molecule_and_s": {"hard spheres": [-9.6, -9.6, -9.5, -9.5]}, "ωB97M-V_log10_chance_per_collision": [0.0, 0.0, 0.0, 0.0], "ωB97M-V_limited_at_300_°C_by": "the reactants' meeting, so this is only a ceiling, and the need to line up can make the real rate far lower"}, "run_times": ["search over shapes, conformers and spins, with the learned potential OrbMol-v2, 4 runs (4 atoms): 14 to 19 s each on 4 vCPUs (AMD EPYC, Intel Xeon).", "ωB97X-D3(BJ) relaxations and vibrations, and single points in four functionals, in PySCF (4 atoms): 86 s on 4 vCPUs (Intel Xeon).", "ωB97X-D3(BJ) relaxations and vibrations, and single points in four functionals, in PySCF, 3 runs (4 atoms): 74 to 130 s each on 8 vCPUs (AMD EPYC).", "search for a reaction's path, with the learned potential OrbMol-v2 (8 atoms): 245 s on 16 vCPUs (AMD EPYC).", "ωB97X-D3(BJ) single points along a path, in PySCF (8 atoms): 294 s on 16 vCPUs (AMD EPYC).", "ωB97X-D3(BJ) relaxation of a complex, in PySCF (8 atoms): 2,443 s on 16 vCPUs (AMD EPYC).", "ωB97X-D3(BJ) relaxation of a complex, its vibrations, and single points in four functionals, in PySCF (8 atoms): 1,900 s on 16 vCPUs (AMD EPYC).", "CCSD(T) in a triple-zeta basis, and MP2 in that and a quadruple-zeta one, in PySCF (4 atoms): 91 s on 4 vCPUs (Intel Xeon).", "CCSD(T) in a triple-zeta basis, and MP2 in that and a quadruple-zeta one, in PySCF, 3 runs (4 atoms): 74 to 186 s each on 8 vCPUs (AMD EPYC, Intel Xeon)."]}